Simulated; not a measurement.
{"material": "Pbam Pb₃O₄(100) on P4₂/mnm SnO₂(110)", "family": "junctions of semiconductors and insulators", "design": {"substrate": "SnO2", "film": "Pb3O4", "fit": 1}, "method": "One abrupt interface between two stoichiometric slabs in vacuum, at 0 K, with the film strained to the substrate. Each crystal was relaxed beforehand in r²SCAN+rVV10 in VASP. The learned potential PET-MAD ranked its faces and endings, and with D3 chose the arrangement, and but for a ferromagnet set the film's thinning and inner displacements and each slab's far face, which DFT holds as they are. r²SCAN+rVV10 in our DFT code (PAW, 480 eV, dipole correction) relaxed up to 6 Å on each side of the interface, and the same atoms of each slab alone, for up to three pairs of endings. The values are those of the pair with the highest work of separation less what its two cuts cost in the potential. Band edges are those of the unstrained bulk crystals in HSE06, plus any spin–orbit shift from r²SCAN in VASP, lined up by the atoms' potentials in each slab's middle, and followed to the interface along any field there.", "check_against_measurements": {"summary": "The valence offsets were compared with published measurements on 103 pairs, whatever face was measured, and the conduction offsets on 40, many of them derived from measured gaps. They were 0.91 and 0.93 eV off (root mean square). Half of the valence offsets were within 0.38 eV, but 19 missed by over 1 eV, and the worst by 3.9 eV. Sorted afterwards, those with a face that is said to be made neutral by a partly filled plane, or with a warning of a field, did no better than predicting no change, and those with a gap of over 6 eV were about 1.2 eV off. The work and the dipole are unchecked. About a fifth of the library was added after this comparison: most of its magnets, ordered alloys and semimetals, every crystal of over 24 atoms, and those with Pr, Nd or a noble gas.", "properties": {"valence offset": {"bar": "missed, with a mean error in a change of 0.92 eV, against a bar of 0.35 and 1.76 for predicting no change", "least_change_taken_as_resolved": "0.95 eV"}, "conduction offset": {"bar": "missed, with a mean error in a change of 0.70 eV, against a bar of 0.35 and 1.42 for predicting no change", "least_change_taken_as_resolved": "0.95 eV"}}}, "warnings": ["Nothing tests whether the two crystals would react, or whether this interface could be grown. Other faces, endings or oxygen contents can give very different values."], "substrate": {"formula": "SnO2", "space_group": "P4_2/mnm", "lattice_lengths_A": [4.752, 4.752, 3.205], "face": "(110)", "cells_in_the_ending": 1, "outer_planes_before_relaxing": "O, Sn₂O₂ at 1.3 Å, O at 2.6 Å", "hse06_gap_eV": 2.85, "spin_orbit_coupling_included": true, "bare_ionisation_energy_eV": 9.12, "bare_electron_affinity_eV": 6.27}, "film": {"formula": "Pb3O4", "space_group": "Pbam", "lattice_lengths_A": [6.808, 9.883, 3.439], "face": "(100)", "cells_in_the_ending": 1, "outer_planes_before_relaxing": "O₂, Pb₃ at 1.1 Å, O₂ at 2.2 Å", "hse06_gap_eV": 1.74, "spin_orbit_coupling_included": true, "bare_ionisation_energy_eV": 6.64, "bare_electron_affinity_eV": 4.9}, "fit": "2 cells of Pb₃O₄(100) on 3 of SnO₂(110), with [001] along [1-10], in 64.6 Å² and 206 atoms; the film is strained by −2.3% and −2.7% in the plane and +1.5% along its normal", "values": {"valence_offset_eV": 1.8, "conduction_offset_eV": 0.69, "work_of_separation_J_per_m2": 0.74, "shortest_distance_across_A": 2.09, "interface_dipole_eV": -0.68, "alignment": "staggered (type II), with the lower conduction edge in SnO₂ and the higher valence edge in Pb₃O₄"}, "standard_errors": {}, "definitions": {"valence_offset_eV": "The film's valence edge less the substrate's.", "conduction_offset_eV": "The film's conduction edge less the substrate's.", "work_of_separation_J_per_m2": "The energy to part the interface into two relaxed slabs, with the film still strained.", "shortest_distance_across_A": "The shortest distance between an atom of the substrate and one of the film.", "interface_dipole_eV": "How far joining raises the film's levels against the substrate's, from where a common vacuum level puts them."}, "search": ["the learned potential PET-MAD, with D3's dispersion, relaxed 32 placings, and has a work of separation of 0.69 J/m² for this one", "SnO₂ ends, before relaxing and in one cell of its face, in O, Sn₂O₂ at 1.3 Å, O at 2.6 Å", "Pb₃O₄ ends, before relaxing and in one cell of its face, in O₂, Pb₃ at 1.1 Å, O₂ at 2.2 Å"], "other_endings": [], "bonding": "shortest distance across 2.09 Å (O–Sn, the film's atom first); contacts within 1.17 times their covalent radii and 0.7 Å of both atoms' shortest: O–Sn 1.5 per nm² at 2.09 Å, Pb–O 3.1 per nm² at 2.33–2.36 Å", "structure": {"cell_A": [[0.0, 6.72, 0.0], [-9.614, 0.0, 0.0], [0.0, 0.0, 57.6]], "symbols": "O Sn Sn O O O O Sn Sn O O O O Sn Sn O O O O Sn Sn O O O O Sn Sn O O O O Sn Sn O O O O Sn Sn O O O O Sn Sn O O O O Sn Sn O O O O Sn Sn O O O O Sn Sn O O O O Sn Sn O O O O Sn Sn O O O O Sn Sn O O O O Sn Sn O O O O Sn Sn O O O O Sn Sn O O O O Sn Sn O O O O O Pb Pb Pb O O O O Pb Pb Pb O O O O Pb Pb Pb O O O O Pb Pb Pb O O O O Pb Pb Pb O O O O Pb Pb Pb O O O O Pb Pb Pb O O O O Pb Pb Pb O O O O Pb Pb Pb O O O O Pb Pb Pb O O O O Pb Pb Pb O O O O Pb Pb Pb O O O O Pb Pb Pb O O O O Pb Pb Pb O O", "substrate_atoms": 108, "positions_from_the_learned_potential_A": [[-6.41, 0.0, 6.94], [-6.41, 3.36, 8.38], [-4.81, 6.72, 8.11], [-4.81, 2.11, 8.12], [-4.81, 4.6, 8.11], [-6.41, 6.72, 9.55], [-6.41, 3.36, 10.37], [-6.41, 6.72, 11.6], [-4.81, 3.36, 11.69], [-4.81, 5.4, 11.65], [-4.81, 1.31, 11.65], [-6.41, 3.36, 12.95], [-6.41, 0.0, 13.7], [-6.41, 3.36, 15.0], [-4.81, 0.0, 15.0], [-4.81, 2.05, 15.0], [-4.81, 4.67, 15.0], [-6.41, 0.0, 16.31], [-6.41, 3.36, 17.06], [-6.41, 0.0, 18.36], [-4.81, 3.36, 18.36], [-4.81, 5.41, 18.36], [-4.81, 1.31, 18.36], [-6.41, 3.36, 19.67], [-6.41, 0.0, 20.42], [-6.41, 3.35, 21.72], [-4.78, 6.72, 21.72], [-4.81, 2.05, 21.72], [-4.81, 4.66, 21.73], [-6.44, 0.04, 22.96], [-6.41, 3.3, 23.78], [-6.42, 0.0, 24.93], [-4.79, 3.34, 25.14], [-4.9, 5.41, 24.99], [-4.84, 1.26, 25.25], [-6.39, 3.46, 26.41], [-3.21, 0.0, 6.94], [-3.21, 3.36, 8.38], [-1.6, 6.72, 8.11], [-1.6, 2.11, 8.12], [-1.6, 4.6, 8.11], [-3.2, 6.72, 9.55], [-3.21, 3.36, 10.37], [-3.2, 6.72, 11.6], [-1.6, 3.36, 11.69], [-1.6, 5.4, 11.65], [-1.6, 1.31, 11.65], [-3.2, 3.36, 12.95], [-3.2, 0.0, 13.7], [-3.2, 3.36, 15.0], [-1.6, 0.0, 15.0], [-1.6, 2.05, 15.0], [-1.6, 4.67, 15.0], [-3.2, 0.0, 16.31], [-3.2, 3.36, 17.06], [-3.2, 0.0, 18.36], [-1.6, 3.36, 18.36], [-1.6, 5.41, 18.36], [-1.6, 1.31, 18.36], [-3.2, 3.36, 19.67], [-3.2, 0.0, 20.42], [-3.2, 3.36, 21.73], [-1.63, 0.0, 21.74], [-1.6, 2.05, 21.72], [-1.6, 4.67, 21.74], [-3.21, 6.71, 23.1], [-3.19, 3.33, 23.77], [-3.24, 6.61, 25.28], [-1.55, 3.39, 25.1], [-1.5, 5.48, 25.14], [-1.68, 1.3, 25.16], [-3.15, 3.71, 26.25], [-0.0, 0.0, 6.94], [-0.0, 3.36, 8.38], [-8.01, 6.72, 8.11], [-8.01, 2.11, 8.12], [-8.01, 4.6, 8.11], [-9.61, 6.72, 9.55], [-0.0, 3.36, 10.37], [-0.0, 6.72, 11.6], [-8.01, 3.36, 11.69], [-8.01, 5.4, 11.65], [-8.01, 1.31, 11.65], [0.0, 3.36, 12.95], [0.0, 0.0, 13.7], [0.0, 3.36, 15.0], [-8.01, 0.0, 15.0], [-8.01, 2.05, 15.0], [-8.01, 4.67, 15.0], [0.0, 0.0, 16.31], [0.0, 3.36, 17.06], [0.0, 0.0, 18.36], [-8.01, 3.36, 18.36], [-8.01, 5.41, 18.36], [-8.01, 1.31, 18.36], [0.0, 3.36, 19.67], [0.0, 0.0, 20.42], [-9.61, 3.37, 21.71], [-8.02, 0.01, 21.64], [-8.01, 2.06, 21.7], [-8.01, 4.67, 21.74], [-9.58, 0.05, 23.0], [-9.57, 3.35, 23.77], [-0.02, 0.12, 24.99], [-7.96, 3.4, 25.13], [-8.05, 5.5, 25.27], [-7.97, 1.28, 25.29], [-9.54, 3.17, 26.32], [-2.19, 6.06, 50.66], [-5.11, 4.39, 50.56], [-0.13, 6.06, 49.55], [-3.16, 4.38, 49.71], [-6.14, 6.07, 49.5], [-1.26, 4.38, 48.53], [-4.05, 6.06, 48.49], [-8.85, 6.06, 47.27], [-6.09, 4.38, 47.17], [-1.42, 6.06, 46.17], [-7.97, 4.39, 46.13], [-4.89, 6.07, 46.12], [-0.24, 4.38, 45.1], [-7.1, 6.07, 45.01], [-2.29, 6.07, 43.82], [-5.05, 4.38, 43.72], [-0.11, 6.06, 42.73], [-3.17, 4.38, 42.69], [-6.22, 6.06, 42.64], [-1.28, 4.38, 41.65], [-4.04, 6.05, 41.56], [-8.85, 6.06, 40.36], [-6.09, 4.39, 40.27], [-1.41, 6.06, 39.28], [-7.97, 4.38, 39.24], [-4.92, 6.06, 39.18], [-0.24, 4.38, 38.19], [-7.1, 6.07, 38.11], [-2.29, 6.07, 36.91], [-5.05, 4.38, 36.82], [-0.11, 6.06, 35.82], [-3.17, 4.38, 35.78], [-6.22, 6.06, 35.73], [-1.28, 4.38, 34.74], [-4.04, 6.05, 34.65], [-8.85, 6.06, 33.46], [-6.09, 4.39, 33.36], [-1.44, 6.08, 32.52], [-7.98, 4.36, 32.36], [-4.87, 6.07, 32.26], [-0.25, 4.45, 31.33], [-7.12, 6.05, 31.17], [-2.37, 6.01, 30.03], [-5.08, 4.51, 29.57], [-0.19, 6.06, 29.24], [-3.21, 4.34, 28.47], [-6.35, 6.2, 29.01], [-1.21, 4.54, 28.01], [-3.67, 6.29, 27.32], [-2.19, 2.7, 50.66], [-5.11, 1.02, 50.56], [-0.13, 2.7, 49.55], [-3.16, 1.02, 49.71], [-6.14, 2.71, 49.5], [-1.26, 1.02, 48.53], [-4.05, 2.7, 48.49], [-8.85, 2.7, 47.27], [-6.09, 1.02, 47.17], [-1.42, 2.7, 46.17], [-7.97, 1.03, 46.13], [-4.89, 2.71, 46.12], [-0.24, 1.02, 45.1], [-7.1, 2.71, 45.01], [-2.29, 2.71, 43.82], [-5.05, 1.02, 43.72], [-0.11, 2.7, 42.73], [-3.17, 1.02, 42.69], [-6.22, 2.7, 42.64], [-1.28, 1.02, 41.65], [-4.04, 2.69, 41.56], [-8.85, 2.7, 40.36], [-6.09, 1.03, 40.27], [-1.41, 2.7, 39.28], [-7.97, 1.02, 39.24], [-4.92, 2.7, 39.18], [-0.24, 1.02, 38.19], [-7.1, 2.71, 38.11], [-2.29, 2.71, 36.91], [-5.05, 1.02, 36.82], [-0.11, 2.7, 35.82], [-3.17, 1.02, 35.78], [-6.22, 2.7, 35.73], [-1.28, 1.02, 34.74], [-4.04, 2.69, 34.65], [-8.85, 2.7, 33.46], [-6.09, 1.03, 33.36], [-1.5, 2.73, 32.1], [-7.99, 1.04, 32.35], [-4.94, 2.7, 32.29], [-0.26, 0.98, 31.31], [-7.08, 2.72, 31.22], [-2.24, 2.75, 29.88], [-4.99, 0.84, 30.08], [-0.06, 2.74, 28.61], [-3.1, 0.98, 28.94], [-6.27, 2.7, 28.76], [-1.13, 0.94, 27.95], [-4.25, 2.46, 28.0]], "relaxed_positions_A": [[-6.41, 0.0, 6.94], [-6.41, 3.36, 8.38], [-4.81, 6.72, 8.11], [-4.81, 2.11, 8.12], [-4.81, 4.6, 8.11], [-6.41, 6.72, 9.55], [-6.41, 3.36, 10.37], [-6.41, 6.72, 11.6], [-4.81, 3.36, 11.69], [-4.81, 5.4, 11.65], [-4.81, 1.31, 11.65], [-6.41, 3.36, 12.95], [-6.41, 0.0, 13.7], [-6.41, 3.36, 15.0], [-4.81, 0.0, 15.0], [-4.81, 2.05, 15.0], [-4.81, 4.67, 15.0], [-6.41, 0.0, 16.31], [-6.41, 3.36, 17.06], [-6.41, 0.0, 18.36], [-4.81, 3.36, 18.36], [-4.81, 5.41, 18.36], [-4.81, 1.31, 18.36], [-6.41, 3.36, 19.67], [-6.41, 0.0, 20.42], [-6.41, 3.36, 21.72], [-4.78, 6.72, 21.73], [-4.81, 2.05, 21.71], [-4.81, 4.67, 21.72], [-6.45, 0.05, 22.96], [-6.41, 3.31, 23.78], [-6.42, 0.0, 24.93], [-4.79, 3.34, 25.15], [-4.9, 5.42, 24.97], [-4.84, 1.26, 25.24], [-6.39, 3.48, 26.4], [-3.21, 0.0, 6.94], [-3.21, 3.36, 8.38], [-1.6, 6.72, 8.11], [-1.6, 2.11, 8.12], [-1.6, 4.6, 8.11], [-3.2, 6.72, 9.55], [-3.21, 3.36, 10.37], [-3.2, 6.72, 11.6], [-1.6, 3.36, 11.69], [-1.6, 5.4, 11.65], [-1.6, 1.31, 11.65], [-3.2, 3.36, 12.95], [-3.2, 0.0, 13.7], [-3.2, 3.36, 15.0], [-1.6, 0.0, 15.0], [-1.6, 2.05, 15.0], [-1.6, 4.67, 15.0], [-3.2, 0.0, 16.31], [-3.2, 3.36, 17.06], [-3.2, 0.0, 18.36], [-1.6, 3.36, 18.36], [-1.6, 5.41, 18.36], [-1.6, 1.31, 18.36], [-3.2, 3.36, 19.67], [-3.2, 0.0, 20.42], [-3.2, 3.36, 21.73], [-1.63, 0.01, 21.75], [-1.6, 2.06, 21.71], [-1.6, 4.68, 21.73], [-3.22, 6.71, 23.1], [-3.19, 3.33, 23.76], [-3.24, 6.61, 25.3], [-1.55, 3.39, 25.1], [-1.49, 5.48, 25.11], [-1.69, 1.31, 25.15], [-3.14, 3.76, 26.23], [-0.0, 0.0, 6.94], [-0.0, 3.36, 8.38], [-8.01, 6.72, 8.11], [-8.01, 2.11, 8.12], [-8.01, 4.6, 8.11], [-9.61, 6.72, 9.55], [-0.0, 3.36, 10.37], [-0.0, 6.72, 11.6], [-8.01, 3.36, 11.69], [-8.01, 5.4, 11.65], [-8.01, 1.31, 11.65], [0.0, 3.36, 12.95], [0.0, 0.0, 13.7], [0.0, 3.36, 15.0], [-8.01, 0.0, 15.0], [-8.01, 2.05, 15.0], [-8.01, 4.67, 15.0], [0.0, 0.0, 16.31], [0.0, 3.36, 17.06], [0.0, 0.0, 18.36], [-8.01, 3.36, 18.36], [-8.01, 5.41, 18.36], [-8.01, 1.31, 18.36], [0.0, 3.36, 19.67], [0.0, 0.0, 20.42], [-9.61, 3.37, 21.72], [-8.02, 0.01, 21.65], [-8.01, 2.06, 21.69], [-8.01, 4.68, 21.73], [-9.58, 0.06, 23.01], [-9.57, 3.35, 23.76], [-0.03, 0.13, 25.01], [-7.96, 3.41, 25.13], [-8.06, 5.5, 25.26], [-7.96, 1.28, 25.27], [-9.54, 3.16, 26.31], [-2.19, 6.05, 50.65], [-5.11, 4.37, 50.55], [-0.13, 6.05, 49.54], [-3.16, 4.37, 49.7], [-6.14, 6.05, 49.49], [-1.26, 4.37, 48.52], [-4.05, 6.05, 48.48], [-8.85, 6.05, 47.26], [-6.09, 4.37, 47.16], [-1.42, 6.05, 46.16], [-7.96, 4.38, 46.12], [-4.89, 6.05, 46.11], [-0.23, 4.37, 45.09], [-7.09, 6.06, 45.0], [-2.29, 6.05, 43.81], [-5.04, 4.36, 43.71], [-0.11, 6.05, 42.72], [-3.16, 4.37, 42.68], [-6.22, 6.05, 42.63], [-1.28, 4.37, 41.64], [-4.04, 6.04, 41.55], [-8.84, 6.05, 40.35], [-6.09, 4.37, 40.26], [-1.41, 6.05, 39.26], [-7.97, 4.37, 39.22], [-4.91, 6.05, 39.17], [-0.23, 4.37, 38.18], [-7.09, 6.06, 38.09], [-2.29, 6.05, 36.9], [-5.04, 4.36, 36.8], [-0.11, 6.05, 35.81], [-3.16, 4.37, 35.77], [-6.22, 6.05, 35.72], [-1.28, 4.37, 34.73], [-4.04, 6.04, 34.64], [-8.84, 6.05, 33.44], [-6.09, 4.37, 33.35], [-1.43, 6.06, 32.53], [-7.98, 4.35, 32.35], [-4.88, 6.06, 32.24], [-0.24, 4.43, 31.33], [-7.1, 6.03, 31.15], [-2.36, 5.99, 30.01], [-5.07, 4.49, 29.58], [-0.19, 6.05, 29.23], [-3.19, 4.34, 28.49], [-6.32, 6.17, 28.97], [-1.21, 4.53, 27.98], [-3.69, 6.29, 27.32], [-2.19, 2.69, 50.65], [-5.11, 1.01, 50.55], [-0.13, 2.69, 49.54], [-3.16, 1.01, 49.7], [-6.14, 2.69, 49.49], [-1.26, 1.01, 48.52], [-4.05, 2.69, 48.48], [-8.85, 2.69, 47.26], [-6.09, 1.01, 47.16], [-1.42, 2.69, 46.16], [-7.96, 1.02, 46.12], [-4.89, 2.69, 46.11], [-0.23, 1.01, 45.09], [-7.09, 2.7, 45.0], [-2.29, 2.69, 43.81], [-5.04, 1.0, 43.71], [-0.11, 2.69, 42.72], [-3.16, 1.01, 42.68], [-6.22, 2.69, 42.63], [-1.28, 1.01, 41.64], [-4.04, 2.68, 41.55], [-8.84, 2.69, 40.35], [-6.09, 1.01, 40.26], [-1.41, 2.69, 39.26], [-7.97, 1.01, 39.22], [-4.91, 2.69, 39.17], [-0.23, 1.01, 38.18], [-7.09, 2.7, 38.09], [-2.29, 2.69, 36.9], [-5.04, 1.0, 36.8], [-0.11, 2.69, 35.81], [-3.16, 1.01, 35.77], [-6.22, 2.69, 35.72], [-1.28, 1.01, 34.73], [-4.04, 2.68, 34.64], [-8.84, 2.69, 33.44], [-6.09, 1.01, 33.35], [-1.47, 2.71, 32.13], [-7.98, 1.03, 32.33], [-4.93, 2.69, 32.29], [-0.24, 0.97, 31.3], [-7.07, 2.7, 31.22], [-2.21, 2.73, 29.87], [-4.99, 0.84, 30.04], [-0.07, 2.73, 28.63], [-3.09, 0.98, 28.93], [-6.25, 2.69, 28.78], [-1.13, 0.92, 27.92], [-4.23, 2.47, 27.99]], "largest_force_eV_per_A": 0.107}, "run_times": ["structure search with the learned potential PET-MAD and D3 (206 atoms): 498 s on 16 vCPUs (AMD EPYC).", "r²SCAN+rVV10 potentials and edges of a bulk crystal in our DFT code, 2 runs (6 to 14 atoms): 6 to 8 s each on 16 vCPUs (AMD EPYC, Intel Xeon).", "HSE06 band edges of a bulk crystal in our DFT code, 2 runs (6 to 14 atoms): 5 to 11 s each on 16 vCPUs (AMD EPYC, Intel Xeon).", "r²SCAN+rVV10 relaxation of a slab in our DFT code, 3 runs (98 to 206 atoms): 72 to 1,036 s each on 16 vCPUs (AMD EPYC).", "r²SCAN+rVV10 single point of a slab in our DFT code, 3 runs (98 to 206 atoms): 42 to 182 s each on 16 vCPUs (AMD EPYC)."]}